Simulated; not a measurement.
{"reaction": "Al(CH3)2Cl + NH2 → Al(CH2)(CH3)Cl + NH3", "what": "Abstraction in the gas: NH2 takes H from C.", "about": "One reaction of two uncharged molecules in the gas. The first is a precursor for atomic layer or chemical vapour deposition, a fragment of one or the product of its earlier exchanges, and the other a co-reactant, etchant, by-product or radical that it may meet. Such reactions run where doses overlap, and are only analogues of those on a surface. The reaction was listed by rule, so the same pair may react faster in another way, and its molecules may never have been made. Each is taken as a monomer, though some, such as BH3 and many of Al's, dimerise. Formulas show which atoms are joined, and no multiple bonds.", "method": {"program": "PySCF 2.15.1, in Gaussian basis sets with density fitting. Elements beyond Kr have scalar-relativistic core potentials, and lighter ones no relativity.", "search": "The learned potential OrbMol-v2 searched each molecule's shapes, conformers and spins. It sought the path from random guesses with the bonds half made, and by drawing the free molecules together, and followed each saddle down on both sides. Isomers of one complex are taken to interconvert freely.", "structures": "The lowest few forms of each molecule and the lowest path's saddles were relaxed in ωB97X-D3(BJ), in def2-TZVP with def2-SVP on C and H. So were that path's intermediates, and the reactants' complex and the deepest one where the potential binds them by over 34 kJ/mol, in one whole spin. That functional also gave the harmonic vibrations (by finite differences), the dipoles, the Mayer bond orders and the Hirshfeld charges, whose free atoms are spherical, spin-restricted Hartree–Fock ones.", "energies": "Single points on those structures in def2-TZVPD, with no counterpoise correction. ωB97M-V is the main method, and each molecule has the spin that is lowest in it. Open shells are unrestricted, and so is a singlet saddle, pair's complex or molecule with a partly filled d shell, where ωB97X-D3(BJ) finds that lower. Those states were tested for stability only in that functional, from which the others start. The d⁰ molecules of Cr, Ru and Os were tested too, unless a doubt says otherwise, but are taken as open shells only where all four functionals prefer that by 8 kJ/mol or more, since exact exchange favours it. Other singlet molecules are restricted and untested. r²SCAN has no exact exchange, and usually puts barriers too low. Spin–orbit coupling is left out, but for the levels of free O, OH and halogen atoms, which are from separate first-order PBE0 runs in our DFT code.", "CCSD(T)": "On restricted Hartree–Fock orbitals with a frozen core, in def2-TZVPP, plus MP2's change on going to def2-QZVPP. It isn't extrapolated to a complete basis. Transition metals' outer s and p shells, and the d shells of Ga to Br and In to I, are correlated in these valence bases with no counterpoise correction, which overbinds their saddles and complexes (by up to 26 kJ/mol, or 39%, in a few tests in MP2).", "thermal_terms": "Ideal gases at 1 bar, of rigid rotors with unscaled harmonic vibrations, each in one conformer. The entropy of modes under about 100 cm⁻¹ is damped by Grimme's formula. All the methods share these terms.", "rates": "Transition-state theory from the free reactants over each saddle, with Eckart's tunnelling. That is in series with their meeting, as hard spheres 5 Å across, and with the products' parting, by detailed balance with such a meeting (or for a single product, with its falling apart at kT/h). They're forward rates, in the limit of high pressure, with any complex in a steady state. An error of 10 kJ/mol changes one eightfold at 300 °C. The shared entropies' error can be tenfold too, and isn't in the spread."}, "known_errors": ["Against measurements on small molecules, ωB97M-V missed three of our five marks. Its reaction enthalpies are off by 7 kJ/mol on average (8%) in 27 cases with no transition metal, which passed, and by 20 (24%) in 14 with one, which missed. Its 16 rates of abstraction are off threefold on average, which passed. Its 12 other rates are off twentyfold, and their changes between like cases by 106%, which missed. The worst are its only two of transition metals: Ti(NMe2)4 with NH3 is ten million times too slow, for no known reason, and Fe(CO)4 with H2, which changes spin, 20,000 times too fast. Its 20 activation energies are off by 7 kJ/mol (42%), which missed. In that order CCSD(T), which lacks that Ti case, is off by 6%, 16%, elevenfold, eightfold and 21%. Four more cases have no calculated rate. Nearly all the rates are of silanes and germanes, and none is of Mo, W, Ru, Rh or Ir, nor of an exchange between centres, a silylation, an addition to an oxo or a transfer of O.", "In 47 random cases with a rate, most of them small, a separate search from other random starts gave one over ten times higher in 1 (2%), by 300,000 times, and over ten times lower in 2.", "DFT refines only the potential's lowest saddle for a stage, unless that fails. "], "molecules": {"Al(CH3)2Cl": {"spin": "singlet", "reacting_bonds": ["C–H 1.10 Å, order 0.93"], "charges_e": ["Al +0.58", "C -0.31"], "dipole_D": 2.18, "symmetry_number": 2}, "NH2": {"spin": "doublet", "dipole_D": 1.95, "symmetry_number": 2}, "Al(CH2)(CH3)Cl": {"spin": "doublet", "charges_e": ["Al +0.55"], "dipole_D": 2.24, "symmetry_number": 1}, "NH3": {"spin": "singlet", "reacting_bonds": ["N–H 1.01 Å, order 1.00"], "charges_e": ["N -0.33"], "dipole_D": 1.7, "symmetry_number": 3}}, "reaction_enthalpy_at_298_K_kJ_mol": {"ωB97M-V": -33.2, "PW6B95-D3(BJ)": -32.0, "PBE0-D3(BJ)": -32.5, "r²SCAN-D4": -33.2, "CCSD(T)": -35.6, "range": "3.6 kJ/mol, 11% of their mean size", "signs": "agree"}, "of_which_zero_point_kJ_mol": 7.4, "reaction_entropy_at_298_K_J_mol_K": -2.9, "ωB97M-V_reaction_free_energy_at_1_bar_kJ_mol": {"100 °C": -32.5, "200 °C": -32.8, "300 °C": -33.1, "400 °C": -33.5}, "paths": [{"whole_spin": "doublet", "tries": 336, "path": "The lowest found. A lower one may exist.", "stages": [{"saddle_between": "the reactants' complex and the products' complex, by descents in DFT", "imaginary_mode_cm-1": "1350i", "enthalpy_over_the_free_reactants_at_298_K_kJ_mol": {"ωB97M-V": -33.4, "PW6B95-D3(BJ)": -39.1, "PBE0-D3(BJ)": -49.0, "r²SCAN-D4": -59.4, "CCSD(T)": -33.0, "range": "26.4 kJ/mol, 62% of their mean size", "signs": "agree"}, "of_which_zero_point_kJ_mol": 3.5, "entropy_at_298_K_J_mol_K": -157.7, "parting": ["C–H 1.34 Å, order 0.52"], "forming": ["N–H 1.42 Å, order 0.34"], "other_bonds_between_the_two": ["Al–N 1.91 Å, order 0.77"], "charge_on_the_first_reactants_atoms_e": 0.05, "spin_on_them": 0.89, "structure_Å": "Al 0.00 0.00 0.00; C 1.49 -1.13 0.98; H 1.61 -1.09 2.07; H 1.83 -0.02 0.31; H 1.86 -2.08 0.55; C -0.86 -0.99 -1.43; H -1.54 -1.77 -1.04; H -0.12 -1.49 -2.09; H -1.46 -0.32 -2.07; Cl -1.15 0.95 1.52; N 1.47 1.12 -0.46; H 1.61 2.00 0.01; H 1.85 1.17 -1.40"}], "lowest_complexes_found": [{"what": "the products' complex", "enthalpy_over_the_free_reactants_at_298_K_kJ_mol": {"ωB97M-V": -143.1, "PW6B95-D3(BJ)": -140.1, "PBE0-D3(BJ)": -145.5, "r²SCAN-D4": -147.1, "range": "7.0 kJ/mol, 5% of their mean size", "signs": "agree"}, "entropy_at_298_K_J_mol_K": -135.9, "parting": ["C–H 3.38 Å, order 0.00"], "forming": ["N–H 1.02 Å, order 0.96"], "other_bonds_between_the_two": ["Al–N 2.05 Å, order 0.52"], "charge_on_the_first_reactants_atoms_e": -0.15, "spin_on_them": 0.98}, {"what": "the reactants' complex", "enthalpy_over_the_free_reactants_at_298_K_kJ_mol": {"ωB97M-V": -126.1, "PW6B95-D3(BJ)": -132.8, "PBE0-D3(BJ)": -130.1, "r²SCAN-D4": -140.8, "range": "14.7 kJ/mol, 11% of their mean size", "signs": "agree"}, "entropy_at_298_K_J_mol_K": -128.6, "parting": ["C–H 1.09 Å, order 0.95"], "forming": ["N–H 3.18 Å, order 0.00"], "other_bonds_between_the_two": ["Al–N 1.78 Å, order 1.19"], "charge_on_the_first_reactants_atoms_e": 0.18, "spin_on_them": 0.92}]}], "rates": {"°C": [100, 200, 300, 400], "log10_rate_constant_cm3_per_molecule_and_s": {"ωB97M-V": [-10.0, -10.6, -11.0, -11.3], "PW6B95-D3(BJ)": [-9.5, -10.0, -10.5, -10.8], "PBE0-D3(BJ)": [-9.2, -9.4, -9.7, -10.1], "r²SCAN-D4": [-9.2, -9.2, -9.3, -9.5], "CCSD(T)": [-10.0, -10.7, -11.1, -11.3], "range": [0.8, 1.5, 1.8, 1.8]}, "ωB97M-V_log10_chance_per_collision": [-0.8, -1.5, -1.9, -2.2], "ωB97M-V_limited_at_300_°C_by": "a saddle", "ωB97M-V_tunnelling_factor_at_the_highest_saddle": [1.0, 1.0, 1.0, 1.0]}, "doubts": ["Some of these results are doubtful; see the notes after them."], "notes_on_the_results": {"doubts": ["Its highest saddle lies below the free reactants in electronic energy, where transition-state theory overstates the rate. No barrier was sought on the way into the complex before it."]}, "run_times": ["search over shapes, conformers and spins, with the learned potential OrbMol-v2, 4 runs (3 to 10 atoms): 9 to 28 s each on 4 vCPUs (AMD EPYC).", "ωB97X-D3(BJ) relaxations and vibrations, and single points in four functionals, in PySCF, 4 runs (3 to 10 atoms): 12 to 287 s each on 4 vCPUs (AMD EPYC).", "search for a reaction's path, with the learned potential OrbMol-v2, 2 runs (13 atoms): 186 to 435 s each on 16 vCPUs (AMD EPYC, Intel Xeon).", "ωB97X-D3(BJ) saddle search and vibrations, and single points in four functionals, in PySCF (13 atoms): 1,006 s on 8 vCPUs (Intel Xeon).", "ωB97X-D3(BJ) relaxation of a complex, its vibrations, and single points in four functionals, in PySCF, 2 runs (13 atoms): 309 to 695 s each on 8 vCPUs (AMD EPYC, Intel Xeon).", "CCSD(T) in a triple-zeta basis, and MP2 in that and a quadruple-zeta one, in PySCF (13 atoms): 3,059 s on 16 vCPUs (AMD EPYC).", "CCSD(T) in a triple-zeta basis, and MP2 in that and a quadruple-zeta one, in PySCF, 2 runs (9 to 10 atoms): 167 to 431 s each on 8 vCPUs (AMD EPYC).", "CCSD(T) in a triple-zeta basis, and MP2 in that and a quadruple-zeta one, in PySCF, 2 runs (3 to 4 atoms): 8 to 11 s each on 4 vCPUs (AMD EPYC)."]}